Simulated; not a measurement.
{"material": "F-43m AlSb(110) on Pnma LaGaO₃(001)", "family": "junctions of semiconductors and insulators", "design": {"substrate": "LaGaO3", "film": "AlSb", "fit": 1}, "method": "One abrupt interface between two stoichiometric slabs in vacuum, at 0 K, with the film strained to the substrate. Indices are on the axes of each space group's standard setting. Each crystal was relaxed beforehand in r²SCAN+rVV10 in VASP. The learned potential PET-MAD ranked its faces and endings, and with D3 chose the arrangement, and but for magnetic metals and some other magnets set the film's thinning and inner displacements and each slab's far face, which DFT holds as they are. r²SCAN+rVV10 in our DFT code (PAW, 480 eV, dipole correction) relaxed up to 6 Å on each side of the interface, and the same atoms of each slab alone, for up to three pairs of endings. The values are those of the pair with the highest work of separation less the cost of its two cuts, which is the potential's less what the bare slabs gain in DFT. Band edges are those of the unstrained bulk crystals in HSE06, plus any spin–orbit shift from r²SCAN in VASP, lined up by the atoms' potentials in each slab's middle, and followed to the interface along any field there.", "check_against_measurements": {"summary": "The valence offsets were compared with published measurements on 103 pairs, whatever face was measured, and the conduction offsets on 40, many of them derived from measured gaps. They were 0.91 and 0.93 eV off (root mean square). Half of the valence offsets were within 0.38 eV, but 19 missed by over 1 eV, and the worst by 3.9 eV. Sorted afterwards, those with a face that is said to be made neutral by a partly filled plane, or with a warning of a field, did no better than predicting no change, and those with a gap of over 6 eV were about 1.2 eV off. The work and the dipole are unchecked. About a fifth of the library was added after this comparison: most of its magnets, ordered alloys and semimetals, every crystal of over 24 atoms, and those with Pr, Nd or a noble gas.", "properties": {"valence offset": {"bar": "missed, with a mean error in a change of 0.92 eV, against a bar of 0.35 and 1.76 for predicting no change", "least_change_taken_as_resolved": "0.95 eV"}, "conduction offset": {"bar": "missed, with a mean error in a change of 0.70 eV, against a bar of 0.35 and 1.42 for predicting no change", "least_change_taken_as_resolved": "0.95 eV"}}}, "known_limit": "Our DFT code often warns that a k-mesh, which is shifted off Γ, lacks the crystal's symmetry. For 107 bulk crystals with that warning, the HSE06 gaps were within 0.1 eV of VASP's. Its effect on the slabs is untested.", "warnings": ["Nothing tests how far the two crystals would react in time, or whether this interface could be grown. Other faces, endings or oxygen contents can give very different values."], "caution": "Some of these results are doubtful; see the notes after them.", "substrate": {"formula": "LaGaO3", "space_group": "Pnma", "lattice_lengths_A": [5.491, 7.771, 5.51], "face": "(001)", "cells_in_the_ending": 1, "outer_planes_before_relaxing": "O₂, O at 0.9 Å, La₂Ga₂ at 1.2 Å, O at 1.6 Å (the cut goes through a plane of O₄, and leaves it partly filled, with O₂)", "on_the_relaxed_bare_face": "each element's outermost atom lies at a depth of 0.0 Å for O, 0.9 Å for La and 1.0 Å for Ga", "hse06_gap_eV": 5.5, "r2scan_rvv10_gap_without_spin_orbit_coupling_eV": 4.46, "spin_orbit_coupling_included": true, "bare_ionisation_energy_eV": 7.47, "bare_electron_affinity_eV": 1.97}, "film": {"formula": "AlSb", "space_group": "F-43m", "lattice_lengths_A": [6.165, 6.165, 6.165], "face": "(110)", "cells_in_the_ending": 1, "outer_planes_before_relaxing": "AlSb, AlSb at 2.2 Å", "on_the_relaxed_bare_face": "each element's outermost atom lies at a depth of 0.0 Å for Sb and 0.8 Å for Al", "note": "The lattice lengths are the unstrained crystal's, and the bare levels the strained film's.", "hse06_gap_eV": 1.55, "r2scan_rvv10_gap_without_spin_orbit_coupling_eV": 1.45, "spin_orbit_coupling_included": true, "bare_ionisation_energy_eV": 5.19, "bare_electron_affinity_eV": 3.64}, "fit": "3 cells of AlSb(110) on 2 of LaGaO₃(001), with [1-1-2] along [010], in 85.3 Å² and 206 atoms; the film is strained by +2.9% and +2.8% in the plane and −1.7% along its normal", "values": {"valence_offset_eV": 3.16, "conduction_offset_eV": -0.79, "work_of_separation_J_per_m2": 1.37, "shortest_distance_across_A": 1.75, "interface_dipole_eV": 0.88, "alignment": "straddling (type I), with the lower conduction edge in AlSb and the higher valence edge in AlSb"}, "standard_errors": {"work_of_separation_J_per_m2": 0.02, "valence_offset_eV": 0.08, "conduction_offset_eV": 0.08, "shortest_distance_across_A": 0.01}, "definitions": {"valence_offset_eV": "The film's valence edge less the substrate's.", "conduction_offset_eV": "The film's conduction edge less the substrate's.", "work_of_separation_J_per_m2": "The energy to part the interface into two relaxed slabs, with the film still strained.", "shortest_distance_across_A": "The shortest distance between an atom of the substrate and one of the film.", "interface_dipole_eV": "How far joining raises the film's levels against the substrate's, from where a common vacuum level puts them.", "standard_errors": "Rough allowances for tied endings, a field in a slab, charge in r²SCAN's bands or a semimetal's gap on the k-mesh. They aren't statistical, and leave out the method's own error."}, "search": ["the learned potential PET-MAD, with D3's dispersion, relaxed 48 placings of 2 pairs of endings, and has a work of separation of 1.40 J/m² for this one", "LaGaO₃ ends, before relaxing and in one cell of its face, in O₂, O at 0.9 Å, La₂Ga₂ at 1.2 Å, O at 1.6 Å (the cut goes through a plane of O₄, and leaves it partly filled, with O₂)", "AlSb ends, before relaxing and in one cell of its face, in AlSb, AlSb at 2.2 Å"], "other_endings": ["in the same DFT with LaGaO₃ ending in O₂, O at 1.1 Å, La₂Ga₂ at 1.5 Å, O at 1.9 Å (the cut goes through a plane of O₄, and leaves it partly filled, with O₂), which ranks 0.03 J/m² behind: valence offset +3.32 eV, conduction offset −0.63 eV, dipole +0.89 eV and work of separation 1.34 J/m², with a bare ionisation energy of 7.63 eV for LaGaO₃ and Al–O nearest across (its joined cell's furthest atom, of O, moved 0.95 Å; less sure, for the start of a reaction or of mixing)", "another pair of endings ties with the first, in this ranking or in the potential's alone, so its values could have come first"], "bonding": "shortest distance across 1.75 Å (Al–O, the film's atom first); contacts within 1.17 times their covalent radii and 0.7 Å of both atoms' shortest: Al–O 3.5 per nm² at 1.75–1.79 Å, Sb–Ga 2.3 per nm² at 2.70–3.05 Å, Sb–La 2.3 per nm² at 3.18–3.42 Å", "structure": {"cell_A": [[0.0, 7.771, 0.0], [-10.982, 0.0, 0.0], [0.0, 0.0, 56.0]], "symbols": "O O O La Ga Ga La O O O O O O La Ga Ga La O O O O O O La Ga Ga La O O O O O O La Ga Ga La O O O O O O La Ga Ga La O O O O O O La Ga Ga La O O O O O O La Ga Ga La O O O O O O La Ga Ga La O O O O O O La Ga Ga La O O O O O O La Ga Ga La O O O O O O La Ga Ga La O O O O O O La Ga Ga La O O O O O O La Ga Ga La O O O O O O La Ga Ga La O O O Al Sb Al Sb Al Sb Al Sb Al Sb Al Sb Al Sb Al Sb Al Sb Al Sb Al Sb Al Sb Al Sb Al Sb Al Sb Al Sb Al Sb Al Sb Al Sb Al Sb Al Sb Al Sb Al Sb Al Sb Al Sb Al Sb Al Sb Al Sb Al Sb Al Sb Al Sb Al Sb Al Sb", "substrate_atoms": 140, "positions_from_the_learned_potential_A": [[-0.95, 3.84, 7.15], [-0.94, 0.04, 7.15], [-3.0, 5.83, 7.76], [-5.44, 1.95, 8.07], [-2.55, 7.71, 8.15], [-2.55, 3.96, 8.15], [-0.01, 5.83, 8.07], [-2.86, 1.94, 8.21], [-4.21, 4.03, 9.3], [-4.21, 7.63, 9.31], [-1.54, 4.17, 9.75], [-1.54, 7.48, 9.75], [-0.12, 1.94, 10.48], [-2.89, 5.83, 10.85], [-5.48, 0.01, 10.87], [-5.48, 3.87, 10.87], [-2.67, 1.94, 10.83], [-5.37, 5.83, 11.21], [-3.98, 3.58, 12.11], [-3.98, 0.3, 12.11], [-1.23, 3.6, 12.39], [-1.23, 0.29, 12.39], [-2.7, 5.83, 13.25], [-5.37, 1.94, 13.6], [-2.75, 0.0, 13.63], [-2.75, 3.89, 13.63], [-0.12, 5.83, 13.66], [-2.8, 1.94, 14.01], [-4.26, 4.17, 14.86], [-4.26, 7.48, 14.86], [-1.52, 4.17, 15.15], [-1.52, 7.48, 15.15], [-0.05, 1.94, 16.0], [-2.87, 5.83, 16.35], [-5.49, 0.0, 16.38], [-5.49, 3.89, 16.38], [-2.62, 1.94, 16.41], [-5.44, 5.83, 16.76], [-3.97, 3.6, 17.62], [-3.97, 0.29, 17.62], [-1.23, 3.6, 17.9], [-1.23, 0.29, 17.9], [-2.7, 5.83, 18.76], [-5.37, 1.94, 19.11], [-2.75, 0.0, 19.14], [-2.75, 3.89, 19.14], [-0.12, 5.83, 19.17], [-2.8, 1.94, 19.52], [-4.16, 4.1, 20.54], [-4.27, 7.51, 20.35], [-1.48, 4.15, 20.67], [-1.51, 7.54, 20.63], [-0.06, 1.96, 21.63], [-2.83, 5.93, 21.8], [-5.49, 0.02, 21.88], [-5.54, 3.88, 21.92], [-2.67, 2.03, 21.89], [-5.34, 5.82, 22.25], [-4.19, 3.53, 23.56], [-3.91, 0.36, 22.97], [-1.38, 3.57, 23.6], [-1.28, 0.28, 23.38], [-2.58, 5.94, 24.24], [-5.67, 1.85, 24.8], [-2.89, 0.03, 24.57], [-2.82, 4.1, 24.7], [-10.95, 5.63, 24.62], [-2.17, 1.46, 25.6], [-6.69, 3.96, 25.92], [-4.5, 7.71, 25.5], [-6.44, 3.84, 7.15], [-6.43, 0.04, 7.15], [-8.49, 5.83, 7.76], [-10.93, 1.95, 8.07], [-8.04, 7.71, 8.15], [-8.04, 3.96, 8.15], [-5.51, 5.83, 8.07], [-8.35, 1.94, 8.21], [-9.7, 4.03, 9.3], [-9.7, 7.63, 9.31], [-7.03, 4.17, 9.75], [-7.03, 7.48, 9.75], [-5.61, 1.94, 10.48], [-8.38, 5.83, 10.85], [-10.97, 0.01, 10.87], [-10.97, 3.87, 10.87], [-8.16, 1.94, 10.83], [-10.86, 5.83, 11.21], [-9.47, 3.58, 12.11], [-9.47, 0.3, 12.11], [-6.72, 3.6, 12.39], [-6.72, 0.29, 12.39], [-8.19, 5.83, 13.25], [-10.86, 1.94, 13.6], [-8.24, 0.0, 13.63], [-8.24, 3.89, 13.63], [-5.61, 5.83, 13.66], [-8.29, 1.94, 14.01], [-9.76, 4.17, 14.86], [-9.76, 7.48, 14.86], [-7.01, 4.17, 15.15], [-7.01, 7.48, 15.15], [-5.54, 1.94, 16.0], [-8.36, 5.83, 16.35], [0.0, 0.0, 16.38], [0.0, 3.89, 16.38], [-8.11, 1.94, 16.41], [-10.93, 5.83, 16.76], [-9.46, 3.6, 17.62], [-9.46, 0.29, 17.62], [-6.72, 3.6, 17.9], [-6.72, 0.29, 17.9], [-8.19, 5.83, 18.76], [-10.86, 1.94, 19.11], [-8.24, 0.0, 19.14], [-8.24, 3.89, 19.14], [-5.61, 5.83, 19.17], [-8.29, 1.94, 19.52], [-9.69, 4.16, 20.43], [-9.77, 7.49, 20.38], [-6.94, 4.2, 20.59], [-7.01, 7.48, 20.69], [-5.61, 1.95, 21.59], [-8.31, 5.78, 21.9], [-0.02, 7.75, 21.88], [-10.97, 3.89, 21.86], [-8.16, 1.96, 21.95], [-0.03, 5.8, 22.26], [-9.63, 3.7, 23.23], [-9.46, 0.16, 23.08], [-6.93, 3.72, 23.26], [-6.7, 0.07, 23.5], [-8.33, 5.78, 24.41], [-10.86, 1.84, 24.5], [-8.33, 7.7, 24.67], [-8.26, 3.82, 24.79], [-5.59, 5.87, 24.6], [-8.21, 1.86, 24.76], [-9.96, 3.8, 25.91], [-10.09, 7.53, 25.73], [-2.16, 2.59, 48.09], [-3.28, 4.9, 48.85], [-2.43, 6.08, 46.6], [-10.7, 6.04, 46.51], [-2.41, 2.22, 44.37], [-3.34, 4.79, 44.39], [-2.42, 6.1, 42.24], [-10.67, 6.07, 42.24], [-2.42, 2.21, 40.09], [-3.35, 4.78, 40.09], [-2.42, 6.1, 37.95], [-10.67, 6.07, 37.95], [-2.42, 2.21, 35.8], [-3.35, 4.78, 35.81], [-2.42, 6.1, 33.66], [-10.67, 6.07, 33.66], [-2.46, 2.15, 31.48], [-3.32, 4.73, 31.5], [-2.42, 6.01, 29.33], [-10.73, 6.24, 29.34], [-2.24, 2.06, 27.26], [-3.47, 4.46, 27.26], [-5.82, 5.18, 48.09], [-6.94, 7.49, 48.85], [-6.09, 0.9, 46.6], [-3.37, 0.86, 46.51], [-6.07, 4.81, 44.37], [-7.0, 7.38, 44.39], [-6.08, 0.92, 42.24], [-3.35, 0.89, 42.24], [-6.08, 4.8, 40.09], [-7.01, 7.37, 40.09], [-6.08, 0.92, 37.95], [-3.35, 0.89, 37.95], [-6.08, 4.8, 35.8], [-7.01, 7.37, 35.81], [-6.08, 0.92, 33.66], [-3.35, 0.89, 33.66], [-6.02, 4.84, 31.61], [-7.01, 7.35, 31.52], [-6.04, 0.85, 29.39], [-3.33, 0.76, 29.31], [-6.3, 4.68, 27.49], [-7.05, 7.35, 27.28], [-9.48, 7.77, 48.09], [-10.6, 2.31, 48.85], [-9.75, 3.49, 46.6], [-7.04, 3.45, 46.51], [-9.73, 7.4, 44.37], [-10.66, 2.2, 44.39], [-9.74, 3.51, 42.24], [-7.01, 3.48, 42.24], [-9.74, 7.4, 40.09], [-10.67, 2.18, 40.09], [-9.74, 3.51, 37.95], [-7.01, 3.48, 37.95], [-9.74, 7.4, 35.8], [-10.67, 2.18, 35.81], [-9.74, 3.51, 33.66], [-7.01, 3.48, 33.66], [-9.75, 7.44, 31.54], [-10.73, 2.2, 31.53], [-9.63, 3.83, 29.73], [-6.99, 3.39, 29.62], [-9.65, 0.01, 27.43], [-10.52, 2.63, 27.62]], "relaxed_positions_A": [[-0.95, 3.84, 7.15], [-0.94, 0.04, 7.15], [-3.0, 5.83, 7.76], [-5.44, 1.95, 8.07], [-2.55, 7.71, 8.15], [-2.55, 3.96, 8.15], [-0.01, 5.83, 8.07], [-2.86, 1.94, 8.21], [-4.21, 4.03, 9.3], [-4.21, 7.63, 9.31], [-1.54, 4.17, 9.75], [-1.54, 7.48, 9.75], [-0.12, 1.94, 10.48], [-2.89, 5.83, 10.85], [-5.48, 0.01, 10.87], [-5.48, 3.87, 10.87], [-2.67, 1.94, 10.83], [-5.37, 5.83, 11.21], [-3.98, 3.58, 12.11], [-3.98, 0.3, 12.11], [-1.23, 3.6, 12.39], [-1.23, 0.29, 12.39], [-2.7, 5.83, 13.25], [-5.37, 1.94, 13.6], [-2.75, 0.0, 13.63], [-2.75, 3.89, 13.63], [-0.12, 5.83, 13.66], [-2.8, 1.94, 14.01], [-4.26, 4.17, 14.86], [-4.26, 7.48, 14.86], [-1.52, 4.17, 15.15], [-1.52, 7.48, 15.15], [-0.05, 1.94, 16.0], [-2.87, 5.83, 16.35], [-5.49, 0.0, 16.38], [-5.49, 3.89, 16.38], [-2.62, 1.94, 16.41], [-5.44, 5.83, 16.76], [-3.97, 3.6, 17.62], [-3.97, 0.29, 17.62], [-1.23, 3.6, 17.9], [-1.23, 0.29, 17.9], [-2.7, 5.83, 18.76], [-5.37, 1.94, 19.11], [-2.75, 0.0, 19.14], [-2.75, 3.89, 19.14], [-0.12, 5.83, 19.17], [-2.8, 1.94, 19.52], [-4.19, 4.14, 20.49], [-4.29, 7.48, 20.33], [-1.51, 4.15, 20.67], [-1.53, 7.53, 20.64], [-0.08, 1.96, 21.53], [-2.82, 5.91, 21.83], [-5.48, 0.02, 21.88], [-5.53, 3.87, 21.92], [-2.64, 2.01, 21.92], [-5.37, 5.8, 22.26], [-4.15, 3.51, 23.54], [-3.87, 0.3, 22.95], [-1.36, 3.57, 23.63], [-1.27, 0.32, 23.4], [-2.6, 5.91, 24.31], [-5.69, 1.89, 24.84], [-2.89, -0.0, 24.58], [-2.81, 4.07, 24.74], [-10.94, 5.69, 24.54], [-2.2, 1.32, 25.69], [-6.73, 3.94, 25.92], [-4.55, 7.7, 25.5], [-6.44, 3.84, 7.15], [-6.43, 0.04, 7.15], [-8.49, 5.83, 7.76], [-10.93, 1.95, 8.07], [-8.04, 7.71, 8.15], [-8.04, 3.96, 8.15], [-5.51, 5.83, 8.07], [-8.35, 1.94, 8.21], [-9.7, 4.03, 9.3], [-9.7, 7.63, 9.31], [-7.03, 4.17, 9.75], [-7.03, 7.48, 9.75], [-5.61, 1.94, 10.48], [-8.38, 5.83, 10.85], [-10.97, 0.01, 10.87], [-10.97, 3.87, 10.87], [-8.16, 1.94, 10.83], [-10.86, 5.83, 11.21], [-9.47, 3.58, 12.11], [-9.47, 0.3, 12.11], [-6.72, 3.6, 12.39], [-6.72, 0.29, 12.39], [-8.19, 5.83, 13.25], [-10.86, 1.94, 13.6], [-8.24, 0.0, 13.63], [-8.24, 3.89, 13.63], [-5.61, 5.83, 13.66], [-8.29, 1.94, 14.01], [-9.76, 4.17, 14.86], [-9.76, 7.48, 14.86], [-7.01, 4.17, 15.15], [-7.01, 7.48, 15.15], [-5.54, 1.94, 16.0], [-8.36, 5.83, 16.35], [0.0, 0.0, 16.38], [0.0, 3.89, 16.38], [-8.11, 1.94, 16.41], [-10.93, 5.83, 16.76], [-9.46, 3.6, 17.62], [-9.46, 0.29, 17.62], [-6.72, 3.6, 17.9], [-6.72, 0.29, 17.9], [-8.19, 5.83, 18.76], [-10.86, 1.94, 19.11], [-8.24, 0.0, 19.14], [-8.24, 3.89, 19.14], [-5.61, 5.83, 19.17], [-8.29, 1.94, 19.52], [-9.76, 4.17, 20.32], [-9.78, 7.5, 20.36], [-6.96, 4.2, 20.6], [-7.0, 7.48, 20.67], [-5.53, 1.95, 21.52], [-8.35, 5.79, 21.85], [-0.03, 7.79, 21.91], [-10.96, 3.87, 21.82], [-8.15, 1.93, 21.97], [-0.05, 5.8, 22.17], [-9.5, 3.68, 23.02], [-9.47, 0.15, 23.08], [-6.86, 3.6, 23.29], [-6.67, 0.18, 23.45], [-8.13, 5.83, 24.28], [-10.81, 1.93, 24.74], [-8.33, 7.71, 24.67], [-8.27, 3.87, 24.73], [-5.62, 5.88, 24.61], [-8.23, 1.85, 24.79], [-9.91, 4.05, 25.58], [-9.98, 7.44, 25.77], [-2.25, 2.26, 48.25], [-3.37, 4.56, 49.01], [-2.52, 5.75, 46.76], [-10.79, 5.71, 46.66], [-2.5, 1.89, 44.53], [-3.43, 4.46, 44.55], [-2.51, 5.77, 42.39], [-10.76, 5.74, 42.4], [-2.51, 1.88, 40.25], [-3.44, 4.44, 40.25], [-2.51, 5.77, 38.11], [-10.76, 5.74, 38.11], [-2.51, 1.88, 35.96], [-3.44, 4.44, 35.96], [-2.51, 5.77, 33.82], [-10.76, 5.74, 33.82], [-2.52, 1.81, 31.62], [-3.41, 4.4, 31.62], [-2.48, 5.69, 29.44], [-10.77, 5.81, 29.44], [-2.36, 1.7, 27.41], [-3.55, 4.14, 27.34], [-5.91, 4.85, 48.25], [-7.03, 7.16, 49.01], [-6.18, 0.56, 46.76], [-3.47, 0.53, 46.66], [-6.16, 4.48, 44.53], [-7.09, 7.05, 44.55], [-6.17, 0.59, 42.39], [-3.44, 0.56, 42.4], [-6.17, 4.47, 40.25], [-7.1, 7.03, 40.25], [-6.17, 0.59, 38.11], [-3.44, 0.56, 38.11], [-6.17, 4.47, 35.96], [-7.1, 7.03, 35.96], [-6.17, 0.59, 33.82], [-3.44, 0.56, 33.82], [-6.13, 4.51, 31.71], [-7.13, 7.04, 31.67], [-6.15, 0.59, 29.56], [-3.48, 0.43, 29.47], [-6.4, 4.52, 27.54], [-7.11, 7.15, 27.41], [-9.57, 7.44, 48.25], [-10.69, 1.97, 49.01], [-9.85, 3.16, 46.76], [-7.13, 3.12, 46.66], [-9.82, 7.07, 44.53], [-10.75, 1.87, 44.55], [-9.83, 3.18, 42.39], [-7.1, 3.15, 42.4], [-9.83, 7.06, 40.25], [-10.76, 1.85, 40.25], [-9.83, 3.18, 38.11], [-7.1, 3.15, 38.11], [-9.83, 7.06, 35.96], [-10.76, 1.85, 35.96], [-9.83, 3.18, 33.82], [-7.1, 3.15, 33.82], [-9.87, 7.08, 31.65], [-10.79, 1.86, 31.78], [-9.81, 3.33, 29.82], [-7.12, 3.13, 29.65], [-9.74, -0.33, 27.54], [-10.81, 1.99, 27.92]], "largest_force_eV_per_A": 0.079}, "notes_on_the_results": {"warnings": ["LaGaO₃'s bare levels, and so the dipole, are those of its partly filled plane, and may be far from a real surface's. So may the line-up, where the crystals hardly bond.", "The joined cell has rearranged, moving an atom of O in LaGaO₃ by 2.5 Å, and another search could end elsewhere.", "The crystals have begun to react or mix, and the values include that. These atoms have lost at least half of their shortest bonds to their own crystal, and are bonded to the other: 1 O of LaGaO₃ (from Ga to Al)."]}, "run_times": ["structure search with the learned potential PET-MAD and D3 (206 atoms): 828 s on 16 vCPUs (AMD EPYC).", "r²SCAN+rVV10 potentials and edges of a bulk crystal in our DFT code, 2 runs (2 to 20 atoms): 6 to 8 s each on 16 vCPUs (AMD EPYC).", "HSE06 band edges of a bulk crystal in our DFT code (20 atoms): 12 s on 60 vCPUs (AMD EPYC).", "HSE06 band edges of a bulk crystal in our DFT code (2 atoms): 15 s on 16 vCPUs (AMD EPYC).", "r²SCAN+rVV10 relaxation of a slab in our DFT code, 5 runs (66 to 206 atoms): 40 to 1,629 s each on 16 vCPUs (AMD EPYC, Intel Xeon).", "r²SCAN+rVV10 single point of a slab in our DFT code, 5 runs (66 to 206 atoms): 83 to 509 s each on 16 vCPUs (AMD EPYC, Intel Xeon)."]}